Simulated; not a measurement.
{"material": "amorphous Ge₂₈Si₁₀Ga₅Te₂₉.₁S₂₇.₉", "family": "chalcogenide glasses", "design": {"Ge": 28, "As": 0, "Sb": 0, "Si": 10, "Ga": 5, "chalcogens": {"Te": 51, "S": 49}}, "nominal_atomic_percent": {"Ge": 28, "Si": 10, "Ga": 5, "Te": 29.07, "S": 27.93}, "method": "One small cell of this glass, which a learned potential quenched from the melt. r²SCAN-D3 in the DFT code relaxed the atoms without spin, in a cell whose volume the potential had set, and HSE06 was run on the result. A gap lies between a cell's highest filled and lowest empty levels at Γ. The gap without tail states leaves about four orbitals per hundred atoms out of each band. The formation energy is from the elements' crystals, with no correction. The quench is many orders of magnitude faster than any real melt's, and the glass has no hydrogen or pores, so a deposited film may be denser or lighter. This composition may crystallise or unmix when it is really melted. In tests r²SCAN-D3 lowered the potential's resting cells by 20 to 75 meV/atom, so the potential's structures are approximate.", "check_against_measurements": "None of these values has been checked against measurements.", "atoms_in_the_cell": {"Ga": 4, "Ge": 22, "S": 22, "Si": 8, "Te": 23}, "shows_crystalline_order": false, "formation_energy_ev_per_atom": -0.199, "r2scan_gap_ev": 0.551, "r2scan_gap_without_tail_states_ev": 1.46, "hse06_gap_ev": 0.893, "hse06_gap_without_tail_states_ev": 1.864, "relaxation": {"converged": true, "steps": 9, "energy_change_ev": -1.658, "largest_force_left_ev_per_angstrom": 0.044}, "structure_from_the_learned_potential": {"cubic_cell_side_angstrom": 13.322, "positions_angstrom": {"Ga": [[6.775, 2.211, 5.922], [11.153, 9.5, 3.982], [4.962, 8.421, 9.791], [8.325, 9.868, 11.395]], "Ge": [[3.967, 7.884, 13.284], [6.371, 5.13, 11.651], [2.238, 2.216, 4.143], [8.913, 2.983, 0.277], [5.454, 9.894, 0.319], [7.71, 8.556, 3.463], [7.68, 0.722, 0.257], [3.172, 10.639, 6.486], [11.308, 4.076, 12.736], [13.078, 5.003, 4.526], [1.88, 12.51, 7.675], [9.354, 11.23, 1.506], [5.006, 0.511, 6.376], [8.586, 5.814, 10.87], [1.044, 7.609, 4.03], [11.4, 4.712, 8.419], [2.792, 3.494, 6.263], [4.741, 5.135, 6.182], [1.342, 10.844, 12.994], [8.659, 7.984, 9.724], [12.076, 7.196, 11.143], [5.054, 12.132, 1.638]], "S": [[4.618, 6.67, 11.362], [7.079, 3.9, 7.474], [2.371, 11.965, 11.315], [2.383, 9.296, 3.022], [9.016, 9.748, 4.767], [12.458, 11.273, 12.982], [12.682, 1.292, 0.351], [11.206, 1.101, 9.109], [2.317, 2.809, 1.92], [9.972, 11.816, 7.712], [5.678, 9.37, 4.09], [3.113, 7.116, 5.299], [10.918, 5.547, 5.254], [7.627, 0.786, 9.129], [12.61, 11.033, 9.67], [9.258, 3.729, 10.127], [12.844, 4.643, 1.115], [13.21, 12.956, 6.68], [7.88, 6.365, 3.889], [10.177, 6.24, 12.488], [1.698, 12.158, 1.502], [5.775, 3.219, 10.573]], "Si": [[7.444, 2.927, 9.298], [4.005, 8.12, 3.633], [9.906, 5.839, 3.401], [1.416, 11.168, 9.595], [9.445, 0.552, 8.005], [11.907, 12.542, 8.308], [12.966, 12.64, 1.208], [0.192, 2.727, 1.728]], "Te": [[5.157, 0.563, 12.99], [9.251, 1.48, 5.682], [0.712, 4.909, 7.029], [9.699, 3.341, 2.765], [10.996, 7.496, 8.581], [9.266, 12.29, 12.315], [5.762, 10.645, 11.065], [1.426, 8.258, 12.881], [7.494, 12.875, 2.682], [3.202, 1.556, 8.089], [3.446, 13.177, 4.305], [5.479, 3.597, 4.108], [13.006, 9.072, 5.762], [2.485, 8.959, 8.744], [6.757, 4.408, 0.754], [4.27, 6.25, 1.961], [12.865, 2.119, 4.128], [11.256, 7.626, 2.154], [6.739, 7.896, 7.986], [5.509, 11.508, 7.397], [7.862, 8.768, 0.724], [13.043, 4.695, 10.637], [11.506, 12.165, 3.217]]}}, "structure_relaxed_by_dft": {"cubic_cell_side_angstrom": 13.322, "positions_angstrom": {"Ga": [[6.832, 2.3, 5.914], [11.241, 9.312, 3.926], [4.888, 8.499, 9.861], [8.231, 9.946, 11.58]], "Ge": [[4.049, 7.963, 0.069], [6.359, 5.149, 11.887], [2.131, 2.123, 4.277], [8.864, 2.995, 0.071], [5.591, 9.904, 0.417], [7.743, 8.388, 3.294], [7.579, 0.758, 0.417], [3.248, 10.691, 6.263], [11.612, 3.829, 12.323], [12.973, 5.04, 4.304], [1.995, 12.518, 7.574], [9.233, 11.086, 1.658], [5.164, 0.518, 6.433], [8.538, 5.876, 10.986], [1.099, 7.684, 3.9], [11.645, 4.787, 8.414], [2.754, 3.565, 6.292], [4.711, 5.243, 6.259], [1.276, 10.828, 12.968], [8.638, 8.047, 9.842], [12.0, 7.298, 11.26], [4.919, 12.091, 1.798]], "S": [[4.597, 6.693, 11.483], [6.847, 3.979, 7.455], [2.296, 12.048, 11.376], [2.577, 9.418, 3.026], [9.026, 9.797, 4.423], [12.38, 11.137, 12.931], [12.655, 1.161, 0.378], [11.295, 1.157, 9.188], [2.297, 2.661, 2.076], [9.954, 11.877, 7.86], [5.768, 9.276, 3.88], [3.192, 7.135, 5.314], [10.884, 5.534, 5.225], [7.698, 0.952, 9.272], [12.679, 10.989, 9.622], [9.17, 3.994, 9.926], [13.027, 4.465, 0.824], [13.244, 12.949, 6.756], [7.86, 6.268, 3.871], [10.26, 5.962, 12.457], [1.604, 12.045, 1.516], [5.712, 3.365, 10.633]], "Si": [[7.336, 3.09, 9.289], [4.037, 8.037, 3.58], [9.895, 5.751, 3.374], [1.498, 11.257, 9.572], [9.489, 0.662, 8.088], [11.922, 12.568, 8.381], [12.858, 12.503, 1.174], [0.183, 2.623, 1.726]], "Te": [[5.083, 0.57, 13.143], [9.357, 1.666, 5.807], [0.617, 5.086, 6.862], [9.698, 3.313, 2.633], [10.962, 7.636, 8.694], [9.233, 12.284, 12.39], [5.707, 10.637, 11.147], [1.525, 8.294, 12.83], [7.422, 12.815, 2.773], [3.256, 1.572, 8.085], [3.55, 13.215, 4.424], [5.343, 3.584, 4.167], [13.057, 9.141, 5.712], [2.488, 9.001, 8.759], [6.696, 4.28, 0.94], [4.036, 6.169, 1.914], [12.759, 2.12, 4.122], [11.179, 7.512, 2.009], [6.695, 7.837, 8.113], [5.648, 11.469, 7.283], [7.762, 8.324, 0.567], [0.077, 5.083, 10.517], [11.376, 12.074, 3.147]]}}, "run_times": ["a learned potential's quench at 0.5 K/ps in LAMMPS, 4 melts to a run, 4 runs (399 to 401 atoms): 7,504 to 7,634 s each on 4 vCPUs (AMD EPYC).", "a learned potential's quench of 6 small cells in LAMMPS (79 atoms): 294 s on 4 vCPUs (AMD EPYC).", "r²SCAN-D3 relaxation, 6 runs (79 to 82 atoms): 96 to 404 s each on 16 vCPUs (AMD EPYC, Intel Xeon).", "r²SCAN-D3 single point, 6 runs (79 to 82 atoms): 10 to 14 s each on 16 vCPUs (AMD EPYC).", "HSE06 single point, 6 runs (79 to 82 atoms): 30 to 36 s each on 16 vCPUs (AMD EPYC)."]}